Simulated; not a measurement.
{"material": "Pm-3m TbZn(110) on Fd-3m La₂Zr₂O₇(110)", "family": "metals on semiconductors and insulators", "design": {"substrate": "La2Zr2O7", "film": "TbZn", "fit": 1}, "method": "One abrupt interface between two stoichiometric slabs in vacuum, at 0 K, with the film strained to the substrate. Indices are on the axes of each space group's standard setting. Each crystal was relaxed beforehand in r²SCAN+rVV10 in VASP. The learned potential PET-MAD ranked its faces and endings, and with D3 chose the arrangement, and but for magnetic metals and some other magnets set the film's thinning and inner displacements and each slab's far face, which DFT holds as they are. r²SCAN+rVV10 in our DFT code (PAW, 480 eV, dipole correction) relaxed up to 6 Å on each side of the interface, and the same atoms of each slab alone, for up to three pairs of endings. The values are those of the pair with the highest work of separation less the cost of its two cuts, which is the potential's less what the bare slabs gain in DFT. Band edges are those of the unstrained bulk crystals in HSE06, plus any spin–orbit shift from r²SCAN in VASP, lined up by the atoms' potentials in each slab's middle, and followed to the interface along any field there.", "check_against_measurements": {"summary": "The barriers were compared with published measurements on 249 pairs, whatever face was measured and with a pair's two barriers related by its measured gap, and were 0.45 eV off for electrons and 0.53 for holes (root mean square), with the largest misses on wide gaps. Their differences between two substrates under one metal beat predicting none, though for electrons only narrowly without the gaps of over 5 eV, but those between two metals on one substrate didn't: they were 0.44 eV off against 0.38, though 70% of those measured at 0.2 eV or more had the right sign. The works were compared with those of 62 pairs, mostly from liquid drops on ceramics or glass and then raised by 28% (the median by which the solid metals' calculated surface energies exceed their liquids' measured surface tensions), and were 0.76 J/m² too high on average, most of all on nitrides, SiC and diamond, and their differences were worse than predicting none (1.04 against 0.54 J/m²). The dipole is unchecked. Where two metals' barriers were calculated to differ by 0.65 eV or more, the measured difference was typically a third of that, so a ranking of metals is the calculation's, and may not hold in real contacts. The 25 electron barriers that were calculated at 0.6 eV or less, with 1.5 eV or more for holes, were 0.5 eV too low on average. About a fifth of the library was added after this comparison: most of its magnets, ordered alloys and semimetals, every crystal of over 24 atoms, and those with Pr, Nd or a noble gas. Eleven electron barriers with those metals, seven of them Cr's, were then 0.77 eV off, or 0.43 without Cr on BN, which was 2.2 eV too low. Three more were stopped unfinished.", "properties": {"electron barrier": {"bar": "missed, with an error in a change of substrate of 0.63 eV, against a bar of 0.40 and 1.31 for predicting no change", "least_change_taken_as_resolved": "0.65 eV"}, "hole barrier": {"bar": "missed, with an error in a change of substrate of 0.80 eV, against a bar of 0.40 and 1.71 for predicting no change", "least_change_taken_as_resolved": "0.8 eV"}}, "failed": {"a barrier's change between two metals on one substrate": "an error of 0.44 eV, against a bar of 0.40 and 0.38 for predicting no change", "work of separation": "an error in a change of 1.04 J/m², against a bar of 0.45 and 0.54 for predicting no change"}}, "known_limit": "Against measurements of liquid metals on crystals with a gap, this method's works of separation did worse than predicting no change. They are those of ideal, clean faces, and can be many times the measured ones, above all on diamond, SiC and nitrides. Where our DFT code holds a lanthanide's 4f shell in the core, it uses pslibrary's PAW files with an added f projector. That projector was set by agreement with VASP, so a repeat in VASP isn't wholly independent. Our DFT code often warns that a k-mesh, which is shifted off Γ, lacks the crystal's symmetry. For 107 bulk crystals with that warning, the HSE06 gaps were within 0.1 eV of VASP's. Its effect on the slabs is untested.", "warnings": ["The 4f electrons of Tb are held in the core, as for a trivalent atom, by pslibrary's PAW files with an added f projector that was set by agreement with VASP.", "Nothing tests how far the two crystals would react in time, or whether this interface could be grown. Other faces, endings or oxygen contents can give very different values."], "caution": "Some of these results are doubtful; see the notes after them.", "substrate": {"formula": "La2Zr2O7", "space_group": "Fd-3m", "lattice_lengths_A": [10.784, 10.784, 10.784], "face": "(110)", "cells_in_the_ending": 1, "outer_planes_before_relaxing": "O₂, LaZr at 0.3 Å, O₂ at 0.7 Å, La₂Zr₂O₆ at 2.2 Å (the cut goes through a plane of O₄, and leaves it partly filled, with O₂)", "on_the_relaxed_bare_face": "each element's outermost atom lies at a depth of 0.0 Å for O, 0.2 Å for La and 0.3 Å for Zr", "hse06_gap_eV": 5.55, "r2scan_rvv10_gap_without_spin_orbit_coupling_eV": 4.49, "spin_orbit_coupling_included": true, "bare_ionisation_energy_eV": 6.65, "bare_electron_affinity_eV": 1.1}, "film": {"formula": "TbZn", "space_group": "Pm-3m", "lattice_lengths_A": [3.546, 3.546, 3.546], "face": "(110)", "cells_in_the_ending": 1, "outer_planes_before_relaxing": "TbZn, TbZn at 2.5 Å", "on_the_relaxed_bare_face": "each element's outermost atom lies at a depth of 0.0 Å for Tb and 0.0 Å for Zn", "note": "The lattice lengths are the unstrained crystal's, and the bare levels the strained film's.", "bare_work_function_eV": 3.64}, "fit": "9 cells of TbZn(110) on 2 of La₂Zr₂O₇(110), with [2-21] along [001], in 164.5 Å² and 310 atoms; the film is strained by +1.4% and +1.4% in the plane and −0.9% along its normal", "values": {"electron_barrier_eV": 1.16, "hole_barrier_eV": 4.39, "work_of_separation_J_per_m2": 1.07, "shortest_distance_across_A": 2.13, "interface_dipole_eV": 1.38}, "standard_errors": {}, "definitions": {"electron_barrier_eV": "The substrate's conduction edge less the Fermi level.", "hole_barrier_eV": "The Fermi level less the substrate's valence edge.", "work_of_separation_J_per_m2": "The energy to part the interface into two relaxed slabs, with the film still strained.", "shortest_distance_across_A": "The shortest distance between an atom of the substrate and one of the film.", "interface_dipole_eV": "How far joining raises the film's levels against the substrate's, from where a common vacuum level puts them."}, "search": ["the learned potential PET-MAD, with D3's dispersion, relaxed 32 placings, and has a work of separation of 1.09 J/m² for this one", "La₂Zr₂O₇ ends, before relaxing and in one cell of its face, in O₂, LaZr at 0.3 Å, O₂ at 0.7 Å, La₂Zr₂O₆ at 2.2 Å (the cut goes through a plane of O₄, and leaves it partly filled, with O₂)", "TbZn ends, before relaxing and in one cell of its face, in TbZn, TbZn at 2.5 Å", "the potential has no spin, and was given Y in place of Tb"], "other_endings": [], "bonding": "shortest distance across 2.13 Å (Tb–O, the film's atom first); contacts within 1.17 times their covalent radii and 0.7 Å of both atoms' shortest: Tb–O 4.9 per nm² at 2.13–2.35 Å, Zn–Zr 1.2 per nm² at 2.79–2.84 Å, Zn–La 1.8 per nm² at 3.04–3.50 Å", "structure": {"cell_A": [[0.0, 10.784, 0.0], [-15.25, 0.0, 0.0], [0.0, 0.0, 44.8]], "symbols": "O O La Zr O O La La Zr Zr O O O O O O O O O O La La Zr Zr O O O O La La Zr Zr O O O O O O O O O O La La Zr Zr O O O O La La Zr Zr O O O O O O O O O O La La Zr Zr O O O O La La Zr Zr O O O O O O O O O O La La Zr Zr O O O O La La Zr Zr O O O O O O O O La Zr O O O O La Zr O O La La Zr Zr O O O O O O O O O O La La Zr Zr O O O O La La Zr Zr O O O O O O O O O O La La Zr Zr O O O O La La Zr Zr O O O O O O O O O O La La Zr Zr O O O O La La Zr Zr O O O O O O O O O O La La Zr Zr O O O O La La Zr Zr O O O O O O O O La Zr O O Tb Zn Tb Zn Tb Zn Tb Zn Tb Zn Tb Zn Tb Zn Tb Zn Tb Zn Tb Zn Tb Zn Tb Zn Tb Zn Tb Zn Tb Zn Tb Zn Tb Zn Tb Zn Tb Zn Tb Zn Tb Zn Tb Zn Tb Zn Tb Zn Tb Zn Tb Zn Tb Zn Tb Zn Tb Zn Tb Zn Tb Zn Tb Zn Tb Zn Tb Zn Tb Zn Tb Zn Tb Zn Tb Zn Tb Zn Tb Zn Tb Zn Tb Zn Tb Zn Tb Zn Tb Zn", "substrate_atoms": 220, "positions_from_the_learned_potential_A": [[-1.7, 8.13, 6.61], [-5.93, 8.14, 6.61], [-3.82, 9.62, 6.83], [-7.63, 9.26, 6.93], [-6.13, 0.01, 7.16], [-1.49, 0.01, 7.16], [-5.7, 6.74, 8.61], [-1.93, 6.74, 8.61], [-5.82, 1.2, 8.78], [-1.81, 1.2, 8.77], [-3.82, 8.34, 8.65], [-7.63, 5.55, 8.76], [-7.63, 2.13, 8.7], [-3.81, 0.68, 8.48], [-7.62, 8.57, 8.76], [-3.81, 5.23, 8.69], [-6.03, 10.75, 10.3], [-5.37, 2.71, 10.15], [-2.26, 2.71, 10.15], [-1.6, 10.75, 10.3], [-7.63, 4.05, 10.45], [-3.81, 9.31, 10.69], [-7.63, 9.36, 10.68], [-3.81, 4.12, 10.46], [-1.6, 8.11, 10.94], [-2.24, 5.39, 10.97], [-5.38, 5.39, 10.96], [-6.03, 8.11, 10.94], [-1.91, 1.35, 12.5], [-5.72, 1.35, 12.5], [-1.91, 6.74, 12.5], [-5.72, 6.74, 12.5], [-7.63, 2.7, 12.5], [-3.81, 0.0, 12.5], [-3.81, 7.63, 12.5], [-7.63, 5.85, 12.5], [-3.81, 3.16, 12.5], [-7.63, 10.32, 12.5], [-2.23, 5.39, 14.08], [-1.58, 8.09, 14.08], [-6.05, 8.09, 14.08], [-5.39, 5.39, 14.08], [-3.81, 9.44, 14.4], [-7.63, 4.04, 14.4], [-3.81, 4.04, 14.4], [-7.63, 9.44, 14.4], [-5.39, 2.7, 14.73], [-6.05, 0.0, 14.73], [-1.58, 0.0, 14.73], [-2.23, 2.7, 14.73], [-5.72, 6.74, 16.31], [-1.91, 6.74, 16.31], [-5.72, 1.35, 16.31], [-1.91, 1.35, 16.31], [-3.81, 8.09, 16.31], [-7.63, 5.39, 16.31], [-7.63, 2.23, 16.31], [-3.81, 0.46, 16.31], [-7.63, 8.55, 16.31], [-3.81, 4.93, 16.31], [-6.05, 0.0, 17.89], [-5.39, 2.7, 17.89], [-2.23, 2.7, 17.89], [-1.58, 0.0, 17.89], [-7.63, 4.04, 18.22], [-3.81, 9.44, 18.22], [-7.63, 9.44, 18.22], [-3.81, 4.04, 18.22], [-1.58, 8.09, 18.54], [-2.23, 5.39, 18.54], [-5.39, 5.39, 18.54], [-6.05, 8.09, 18.54], [-1.91, 1.35, 20.12], [-5.72, 1.35, 20.12], [-1.91, 6.74, 20.12], [-5.72, 6.74, 20.12], [-7.63, 2.7, 20.12], [-3.81, 0.0, 20.12], [-3.81, 7.63, 20.12], [-7.63, 5.85, 20.12], [-3.81, 3.16, 20.12], [-7.63, 10.32, 20.12], [-2.23, 5.36, 21.63], [-1.59, 8.08, 21.74], [-6.04, 8.1, 21.7], [-5.39, 5.38, 21.66], [-3.78, 9.3, 21.91], [-7.62, 4.05, 22.13], [-3.8, 4.15, 22.13], [-7.63, 9.37, 21.98], [-5.39, 2.74, 22.52], [-6.01, 10.75, 22.37], [-1.63, 10.76, 22.35], [-2.25, 2.75, 22.5], [-5.66, 6.77, 23.83], [-1.94, 6.8, 24.13], [-5.81, 1.25, 23.83], [-1.8, 1.28, 23.8], [-3.77, 8.35, 23.97], [-7.58, 5.52, 23.83], [-7.64, 2.09, 24.02], [-3.8, 0.8, 24.19], [-7.67, 8.67, 23.91], [-3.79, 5.28, 23.88], [-6.17, 0.17, 25.66], [-1.37, 0.39, 25.67], [-3.85, 9.84, 25.81], [-15.21, 9.5, 25.9], [-1.8, 8.42, 26.14], [-5.86, 8.09, 25.9], [-9.32, 8.13, 6.61], [-13.55, 8.14, 6.61], [-11.44, 9.62, 6.83], [-0.0, 9.26, 6.93], [-13.76, 0.01, 7.16], [-9.12, 0.01, 7.16], [-13.32, 6.74, 8.61], [-9.55, 6.74, 8.61], [-13.44, 1.2, 8.78], [-9.44, 1.2, 8.77], [-11.44, 8.34, 8.65], [-15.25, 5.55, 8.76], [-15.25, 2.13, 8.7], [-11.44, 0.68, 8.48], [-15.25, 8.57, 8.76], [-11.44, 5.23, 8.69], [-13.65, 10.75, 10.3], [-13.0, 2.71, 10.15], [-9.88, 2.71, 10.15], [-9.22, 10.75, 10.3], [-0.0, 4.05, 10.45], [-11.44, 9.31, 10.69], [-0.0, 9.36, 10.68], [-11.44, 4.12, 10.46], [-9.22, 8.11, 10.94], [-9.87, 5.39, 10.97], [-13.01, 5.39, 10.96], [-13.65, 8.11, 10.94], [-9.53, 1.35, 12.5], [-13.34, 1.35, 12.5], [-9.53, 6.74, 12.5], [-13.34, 6.74, 12.5], [-15.25, 2.7, 12.5], [-11.44, 0.0, 12.5], [-11.44, 7.63, 12.5], [-15.25, 5.85, 12.5], [-11.44, 3.16, 12.5], [-15.25, 10.32, 12.5], [-9.86, 5.39, 14.08], [-9.2, 8.09, 14.08], [-13.67, 8.09, 14.08], [-13.02, 5.39, 14.08], [-11.44, 9.44, 14.4], [-15.25, 4.04, 14.4], [-11.44, 4.04, 14.4], [-15.25, 9.44, 14.4], [-13.02, 2.7, 14.73], [-13.67, 0.0, 14.73], [-9.2, 0.0, 14.73], [-9.86, 2.7, 14.73], [-13.34, 6.74, 16.31], [-9.53, 6.74, 16.31], [-13.34, 1.35, 16.31], [-9.53, 1.35, 16.31], [-11.44, 8.09, 16.31], [-15.25, 5.39, 16.31], [-15.25, 2.23, 16.31], [-11.44, 0.46, 16.31], [-15.25, 8.55, 16.31], [-11.44, 4.93, 16.31], [-13.67, 0.0, 17.89], [-13.02, 2.7, 17.89], [-9.86, 2.7, 17.89], [-9.2, 0.0, 17.89], [-15.25, 4.04, 18.22], [-11.44, 9.44, 18.22], [-15.25, 9.44, 18.22], [-11.44, 4.04, 18.22], [-9.2, 8.09, 18.54], [-9.86, 5.39, 18.54], [-13.02, 5.39, 18.54], [-13.67, 8.09, 18.54], [-9.53, 1.35, 20.12], [-13.34, 1.35, 20.12], [-9.53, 6.74, 20.12], [-13.34, 6.74, 20.12], [-15.25, 2.7, 20.12], [-11.44, 0.0, 20.12], [-11.44, 7.63, 20.12], [-15.25, 5.85, 20.12], [-11.44, 3.16, 20.12], [-15.25, 10.32, 20.12], [-9.84, 5.36, 21.67], [-9.22, 8.1, 21.69], [-13.68, 8.09, 21.72], [-13.03, 5.37, 21.67], [-11.44, 9.33, 21.93], [-0.04, 4.11, 22.1], [-11.44, 4.11, 22.14], [-0.02, 9.36, 22.0], [-12.96, 2.7, 22.53], [-13.66, 10.76, 22.38], [-9.21, 10.77, 22.38], [-9.91, 2.7, 22.6], [-13.34, 6.7, 23.89], [-9.55, 6.69, 23.86], [-13.4, 1.25, 23.84], [-9.46, 1.2, 23.9], [-11.44, 8.18, 23.89], [-0.05, 5.57, 23.83], [-15.22, 2.14, 23.93], [-11.43, 0.56, 24.07], [-0.03, 8.74, 23.98], [-11.45, 5.2, 23.9], [-13.6, 0.21, 25.75], [-9.22, 0.03, 25.74], [-11.49, 9.5, 25.73], [-7.65, 9.25, 25.87], [-9.32, 7.89, 26.03], [-13.58, 8.03, 26.05], [-10.64, 6.2, 38.19], [-11.49, 9.19, 38.16], [-9.79, 8.6, 35.73], [-12.33, 6.8, 35.78], [-10.64, 6.2, 33.26], [-11.48, 9.2, 33.26], [-9.72, 8.77, 30.88], [-12.11, 6.93, 30.65], [-9.43, 6.94, 27.99], [-11.54, 9.17, 28.73], [-14.03, 7.4, 38.19], [-14.88, 10.39, 38.16], [-13.18, 9.79, 35.73], [-0.47, 8.0, 35.78], [-14.03, 7.4, 33.26], [-14.87, 10.4, 33.26], [-13.23, 9.82, 30.91], [-0.43, 8.05, 30.73], [-13.73, 7.21, 28.08], [-15.03, 9.84, 28.66], [-12.34, 1.41, 38.19], [-13.18, 4.4, 38.16], [-11.48, 3.8, 35.73], [-14.02, 2.01, 35.78], [-12.33, 1.41, 33.26], [-13.18, 4.4, 33.26], [-11.58, 3.88, 30.31], [-14.14, 2.05, 30.61], [-13.02, 1.04, 27.91], [-14.17, 3.84, 28.29], [-2.17, 8.6, 38.19], [-3.02, 0.81, 38.16], [-1.32, 0.21, 35.73], [-3.86, 9.2, 35.78], [-2.17, 8.6, 33.26], [-3.01, 0.81, 33.26], [-1.42, 0.19, 30.76], [-3.75, 8.96, 30.94], [-2.08, 8.12, 28.29], [-3.56, 0.88, 28.41], [-0.47, 2.61, 38.19], [-1.32, 5.6, 38.16], [-14.87, 5.0, 35.73], [-2.16, 3.21, 35.78], [-0.47, 2.61, 33.26], [-1.32, 5.6, 33.26], [-14.87, 5.06, 30.81], [-2.02, 3.15, 30.51], [-1.05, 1.71, 27.51], [-1.26, 5.1, 28.37], [-5.56, 9.79, 38.19], [-6.4, 2.0, 38.16], [-4.7, 1.41, 35.73], [-7.25, 10.4, 35.78], [-5.55, 9.8, 33.26], [-6.4, 2.01, 33.26], [-4.71, 1.47, 30.91], [-7.18, 10.55, 30.71], [-6.41, 1.2, 27.68], [-7.14, 4.79, 28.79], [-3.86, 3.8, 38.19], [-4.71, 6.8, 38.16], [-3.01, 6.2, 35.73], [-5.55, 4.41, 35.78], [-3.86, 3.81, 33.26], [-4.71, 6.8, 33.26], [-3.04, 6.07, 30.8], [-5.59, 4.4, 30.81], [-4.0, 3.84, 28.39], [-5.01, 9.69, 29.05], [-8.95, 0.21, 38.19], [-9.79, 3.2, 38.16], [-8.09, 2.6, 35.73], [-10.64, 0.81, 35.78], [-8.94, 0.21, 33.26], [-9.79, 3.21, 33.26], [-8.18, 2.6, 30.74], [-10.86, 0.9, 30.69], [-9.56, 0.49, 28.02], [-9.3, 3.5, 28.22], [-7.25, 5.0, 38.19], [-8.1, 7.99, 38.16], [-6.4, 7.4, 35.73], [-8.94, 5.6, 35.78], [-7.25, 5.0, 33.26], [-8.1, 8.0, 33.26], [-6.49, 7.37, 30.82], [-9.04, 5.59, 30.76], [-5.57, 7.13, 27.76], [-7.54, 9.2, 28.66]], "relaxed_positions_A": [[-1.7, 8.13, 6.61], [-5.93, 8.14, 6.61], [-3.82, 9.62, 6.83], [-7.63, 9.26, 6.93], [-6.13, 0.01, 7.16], [-1.49, 0.01, 7.16], [-5.7, 6.74, 8.61], [-1.93, 6.74, 8.61], [-5.82, 1.2, 8.78], [-1.81, 1.2, 8.77], [-3.82, 8.34, 8.65], [-7.63, 5.55, 8.76], [-7.63, 2.13, 8.7], [-3.81, 0.68, 8.48], [-7.62, 8.57, 8.76], [-3.81, 5.23, 8.69], [-6.03, 10.75, 10.3], [-5.37, 2.71, 10.15], [-2.26, 2.71, 10.15], [-1.6, 10.75, 10.3], [-7.63, 4.05, 10.45], [-3.81, 9.31, 10.69], [-7.63, 9.36, 10.68], [-3.81, 4.12, 10.46], [-1.6, 8.11, 10.94], [-2.24, 5.39, 10.97], [-5.38, 5.39, 10.96], [-6.03, 8.11, 10.94], [-1.91, 1.35, 12.5], [-5.72, 1.35, 12.5], [-1.91, 6.74, 12.5], [-5.72, 6.74, 12.5], [-7.63, 2.7, 12.5], [-3.81, 0.0, 12.5], [-3.81, 7.63, 12.5], [-7.63, 5.85, 12.5], [-3.81, 3.16, 12.5], [-7.63, 10.32, 12.5], [-2.23, 5.39, 14.08], [-1.58, 8.09, 14.08], [-6.05, 8.09, 14.08], [-5.39, 5.39, 14.08], [-3.81, 9.44, 14.4], [-7.63, 4.04, 14.4], [-3.81, 4.04, 14.4], [-7.63, 9.44, 14.4], [-5.39, 2.7, 14.73], [-6.05, 0.0, 14.73], [-1.58, 0.0, 14.73], [-2.23, 2.7, 14.73], [-5.72, 6.74, 16.31], [-1.91, 6.74, 16.31], [-5.72, 1.35, 16.31], [-1.91, 1.35, 16.31], [-3.81, 8.09, 16.31], [-7.63, 5.39, 16.31], [-7.63, 2.23, 16.31], [-3.81, 0.46, 16.31], [-7.63, 8.55, 16.31], [-3.81, 4.93, 16.31], [-6.05, 0.0, 17.89], [-5.39, 2.7, 17.89], [-2.23, 2.7, 17.89], [-1.58, 0.0, 17.89], [-7.63, 4.04, 18.22], [-3.81, 9.44, 18.22], [-7.63, 9.44, 18.22], [-3.81, 4.04, 18.22], [-1.58, 8.09, 18.54], [-2.23, 5.39, 18.54], [-5.39, 5.39, 18.54], [-6.05, 8.09, 18.54], [-1.91, 1.35, 20.12], [-5.72, 1.35, 20.12], [-1.91, 6.74, 20.12], [-5.72, 6.74, 20.12], [-7.63, 2.7, 20.12], [-3.81, 0.0, 20.12], [-3.81, 7.63, 20.12], [-7.63, 5.85, 20.12], [-3.81, 3.16, 20.12], [-7.63, 10.32, 20.12], [-2.24, 5.35, 21.62], [-1.58, 8.11, 21.68], [-6.03, 8.09, 21.71], [-5.4, 5.37, 21.65], [-3.76, 9.33, 21.99], [-7.62, 4.03, 22.16], [-3.81, 4.15, 22.14], [-7.63, 9.36, 22.0], [-5.39, 2.72, 22.48], [-6.03, 10.76, 22.35], [-1.6, 10.77, 22.34], [-2.25, 2.74, 22.46], [-5.68, 6.74, 23.86], [-1.97, 6.7, 24.28], [-5.79, 1.27, 23.82], [-1.83, 1.29, 23.8], [-3.75, 8.27, 23.98], [-7.59, 5.52, 23.81], [-7.64, 2.07, 23.95], [-3.8, 0.58, 24.01], [-7.67, 8.65, 23.91], [-3.81, 5.22, 23.89], [-6.18, 0.18, 25.64], [-1.34, 0.39, 25.65], [-3.86, 9.81, 25.82], [-15.21, 9.5, 25.86], [-1.79, 8.42, 26.13], [-5.85, 8.1, 25.9], [-9.32, 8.13, 6.61], [-13.55, 8.14, 6.61], [-11.44, 9.62, 6.83], [-0.0, 9.26, 6.93], [-13.76, 0.01, 7.16], [-9.12, 0.01, 7.16], [-13.32, 6.74, 8.61], [-9.55, 6.74, 8.61], [-13.44, 1.2, 8.78], [-9.44, 1.2, 8.77], [-11.44, 8.34, 8.65], [-15.25, 5.55, 8.76], [-15.25, 2.13, 8.7], [-11.44, 0.68, 8.48], [-15.25, 8.57, 8.76], [-11.44, 5.23, 8.69], [-13.65, 10.75, 10.3], [-13.0, 2.71, 10.15], [-9.88, 2.71, 10.15], [-9.22, 10.75, 10.3], [-0.0, 4.05, 10.45], [-11.44, 9.31, 10.69], [-0.0, 9.36, 10.68], [-11.44, 4.12, 10.46], [-9.22, 8.11, 10.94], [-9.87, 5.39, 10.97], [-13.01, 5.39, 10.96], [-13.65, 8.11, 10.94], [-9.53, 1.35, 12.5], [-13.34, 1.35, 12.5], [-9.53, 6.74, 12.5], [-13.34, 6.74, 12.5], [-15.25, 2.7, 12.5], [-11.44, 0.0, 12.5], [-11.44, 7.63, 12.5], [-15.25, 5.85, 12.5], [-11.44, 3.16, 12.5], [-15.25, 10.32, 12.5], [-9.86, 5.39, 14.08], [-9.2, 8.09, 14.08], [-13.67, 8.09, 14.08], [-13.02, 5.39, 14.08], [-11.44, 9.44, 14.4], [-15.25, 4.04, 14.4], [-11.44, 4.04, 14.4], [-15.25, 9.44, 14.4], [-13.02, 2.7, 14.73], [-13.67, 0.0, 14.73], [-9.2, 0.0, 14.73], [-9.86, 2.7, 14.73], [-13.34, 6.74, 16.31], [-9.53, 6.74, 16.31], [-13.34, 1.35, 16.31], [-9.53, 1.35, 16.31], [-11.44, 8.09, 16.31], [-15.25, 5.39, 16.31], [-15.25, 2.23, 16.31], [-11.44, 0.46, 16.31], [-15.25, 8.55, 16.31], [-11.44, 4.93, 16.31], [-13.67, 0.0, 17.89], [-13.02, 2.7, 17.89], [-9.86, 2.7, 17.89], [-9.2, 0.0, 17.89], [-15.25, 4.04, 18.22], [-11.44, 9.44, 18.22], [-15.25, 9.44, 18.22], [-11.44, 4.04, 18.22], [-9.2, 8.09, 18.54], [-9.86, 5.39, 18.54], [-13.02, 5.39, 18.54], [-13.67, 8.09, 18.54], [-9.53, 1.35, 20.12], [-13.34, 1.35, 20.12], [-9.53, 6.74, 20.12], [-13.34, 6.74, 20.12], [-15.25, 2.7, 20.12], [-11.44, 0.0, 20.12], [-11.44, 7.63, 20.12], [-15.25, 5.85, 20.12], [-11.44, 3.16, 20.12], [-15.25, 10.32, 20.12], [-9.84, 5.35, 21.65], [-9.21, 8.09, 21.69], [-13.67, 8.08, 21.71], [-13.04, 5.36, 21.66], [-11.45, 9.37, 21.98], [-0.04, 4.1, 22.12], [-11.44, 4.11, 22.14], [-0.01, 9.35, 22.01], [-12.96, 2.69, 22.48], [-13.66, 10.76, 22.37], [-9.21, 10.77, 22.36], [-9.9, 2.69, 22.53], [-13.34, 6.67, 23.93], [-9.55, 6.67, 23.88], [-13.39, 1.27, 23.84], [-9.48, 1.22, 23.88], [-11.45, 8.14, 23.88], [-0.07, 5.57, 23.83], [-15.22, 2.13, 23.87], [-11.44, 0.44, 23.98], [-0.01, 8.69, 23.97], [-11.45, 5.18, 23.88], [-13.62, 0.22, 25.74], [-9.21, 0.06, 25.72], [-11.46, 9.47, 25.74], [-7.65, 9.28, 25.87], [-9.34, 7.91, 26.01], [-13.57, 8.03, 26.05], [-10.63, 6.22, 38.2], [-11.48, 9.21, 38.17], [-9.78, 8.62, 35.74], [-12.32, 6.82, 35.78], [-10.63, 6.22, 33.27], [-11.48, 9.22, 33.27], [-9.7, 8.74, 30.93], [-12.1, 6.93, 30.64], [-9.35, 6.96, 27.97], [-11.52, 9.3, 28.77], [-14.02, 7.42, 38.2], [-14.87, 10.41, 38.17], [-13.17, 9.82, 35.74], [-0.46, 8.02, 35.78], [-14.02, 7.42, 33.27], [-14.86, 10.42, 33.27], [-13.23, 9.86, 30.96], [-0.43, 8.13, 30.74], [-13.74, 7.28, 28.1], [-15.05, 9.85, 28.67], [-12.33, 1.43, 38.2], [-13.17, 4.42, 38.17], [-11.47, 3.82, 35.74], [-14.01, 2.03, 35.78], [-12.32, 1.43, 33.27], [-13.17, 4.43, 33.27], [-11.61, 3.82, 30.28], [-14.22, 2.1, 30.58], [-13.06, 1.04, 27.87], [-14.07, 3.92, 28.24], [-2.16, 8.62, 38.2], [-3.01, 0.83, 38.17], [-1.31, 0.23, 35.74], [-3.85, 9.22, 35.78], [-2.16, 8.62, 33.27], [-3.0, 0.83, 33.27], [-1.43, 0.22, 30.8], [-3.76, 8.91, 30.92], [-2.04, 8.07, 28.26], [-3.55, 0.85, 28.4], [-0.46, 2.63, 38.2], [-1.31, 5.62, 38.17], [-14.86, 5.02, 35.74], [-2.15, 3.23, 35.78], [-0.46, 2.63, 33.27], [-1.31, 5.62, 33.27], [-14.85, 5.11, 30.78], [-1.94, 3.17, 30.38], [-1.05, 1.7, 27.47], [-1.21, 5.1, 28.33], [-5.55, 9.82, 38.2], [-6.39, 2.03, 38.17], [-4.7, 1.43, 35.74], [-7.24, 10.42, 35.78], [-5.54, 9.82, 33.27], [-6.39, 2.03, 33.27], [-4.7, 1.54, 30.9], [-7.19, 10.59, 30.66], [-6.43, 1.3, 27.64], [-6.94, 4.57, 28.58], [-3.85, 3.83, 38.2], [-4.7, 6.82, 38.17], [-3.0, 6.22, 35.74], [-5.54, 4.43, 35.78], [-3.85, 3.83, 33.27], [-4.7, 6.82, 33.27], [-3.0, 6.05, 30.83], [-5.55, 4.44, 30.7], [-3.92, 3.86, 28.23], [-5.1, 9.76, 29.1], [-8.94, 0.23, 38.2], [-9.78, 3.22, 38.17], [-8.08, 2.63, 35.74], [-10.63, 0.83, 35.78], [-8.93, 0.23, 33.27], [-9.78, 3.23, 33.27], [-8.17, 2.63, 30.74], [-10.83, 0.82, 30.66], [-9.56, 0.61, 27.97], [-9.32, 3.67, 28.29], [-7.24, 5.02, 38.2], [-8.09, 8.02, 38.17], [-6.39, 7.42, 35.74], [-8.93, 5.63, 35.78], [-7.24, 5.03, 33.27], [-8.09, 8.02, 33.27], [-6.49, 7.35, 30.84], [-9.07, 5.53, 30.7], [-5.6, 7.15, 27.79], [-7.58, 9.22, 28.65]], "largest_force_eV_per_A": 0.072}, "notes_on_the_results": {"warnings": ["La₂Zr₂O₇'s bare levels, and so the dipole, are those of its partly filled plane, and may be far from a real surface's. So may the line-up, where the crystals hardly bond.", "The joined cell has rearranged, moving an atom of Zn in TbZn by 3.1 Å, and another search could end elsewhere."]}, "run_times": ["structure search with the learned potential PET-MAD and D3 (310 atoms): 895 s on 16 vCPUs (AMD EPYC).", "r²SCAN+rVV10 potentials and edges of a bulk crystal in our DFT code (22 atoms): 9 s on 16 vCPUs (AMD EPYC).", "HSE06 band edges of a bulk crystal in our DFT code (22 atoms): 13 s on 60 vCPUs (AMD EPYC).", "r²SCAN+rVV10 relaxation of a slab in our DFT code, 3 runs (90 to 310 atoms): 137 to 3,136 s each on 16 vCPUs (Intel Xeon).", "r²SCAN+rVV10 single point of a slab in our DFT code (310 atoms): 591 s on 60 vCPUs (Intel Xeon).", "r²SCAN+rVV10 single point of a slab in our DFT code, 2 runs (90 to 220 atoms): 131 to 395 s each on 16 vCPUs (Intel Xeon)."]}